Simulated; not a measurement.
{"series": "Adsorption of the chlorosilanes on a free monolayer of WS₂", "what_changes": "the number of Cl", "about": "These values are gathered from the members' own records, and the series may have further members that aren't given here. A pair of members is compared in the methods that have both. The methods disagree on it if two put it in opposite orders, each by more than any stated margin, and it's otherwise too close to tell if one is within that margin. Signs are counted likewise. A percentage is null where the mean size is within the margin. Agreement between methods doesn't show that they're right.", "quantities": [{"quantity": "adsorption energy, in eV", "methods_and_checks": ["Plane-wave PAW DFT, with one adsorbate in a periodic slab's cell. A learned potential proposed the poses, r²SCAN+rVV10 relaxed the best, and the other functionals took its lowest structure, which they relaxed again on metals and left as it was elsewhere, so another form may be lower in them. Each value is for the lowest structure found in which the adsorbate stays whole, counted from the clean slab and the free adsorbate, and is negative for binding. A member that reacted in every start, or in effect in its lowest structure, is missing. Reactions weren't searched for and no barrier was calculated, so a member with no remark on a lower product may be only metastable too. Members can also differ in their cell, as each one's coverage shows, and unlike surfaces in their slab's thickness and in how fully they're ended."], "members": [{"member": "SiH4", "note": "0.7 per nm²; no bond to the surface; its class is unchecked against measurements", "r²SCAN+rVV10": -0.18, "rev-vdW-DF2": -0.19, "RPBE-D3": -0.22, "HSE06-D3": -0.32, "ωB97M-V": -0.23}, {"member": "SiH2Cl2", "note": "0.7 per nm²; no bond to the surface; its class is unchecked against measurements", "r²SCAN+rVV10": -0.32, "rev-vdW-DF2": -0.32, "RPBE-D3": -0.38, "HSE06-D3": -0.55, "ωB97M-V": -0.4}, {"member": "SiHCl3", "note": "0.7 per nm²; no bond to the surface; its class is unchecked against measurements", "r²SCAN+rVV10": -0.36, "rev-vdW-DF2": -0.36, "RPBE-D3": -0.42, "HSE06-D3": -0.62, "ωB97M-V": -0.46}, {"member": "SiCl4", "note": "0.7 per nm²; no bond to the surface; its class is unchecked against measurements", "r²SCAN+rVV10": -0.38, "rev-vdW-DF2": -0.37, "RPBE-D3": -0.44, "HSE06-D3": -0.65, "ωB97M-V": -0.48}], "agreement": {"margin": 0.05, "all methods": {"on_each_member's_sign": {"agree": 4, "disagree": 0}, "on_each_pair's_order": {"agree": 3, "disagree": 0, "too_close_to_tell": 3}}, "rev-vdW-DF2 against r²SCAN+rVV10": {"on_each_member's_sign": {"agree": 4, "disagree": 0}, "on_each_pair's_order": {"agree": 3, "disagree": 0, "too_close_to_tell": 3}, "mean_difference": 0.0, "mean_absolute_difference_as_percent_of_the_mean_size": 1.6, "mean_absolute_difference_in_changes_between_members_as_percent_of_their_mean_size": 9.4}, "RPBE-D3 against r²SCAN+rVV10": {"on_each_member's_sign": {"agree": 4, "disagree": 0}, "on_each_pair's_order": {"agree": 4, "disagree": 0, "too_close_to_tell": 2}, "mean_difference": -0.055, "mean_absolute_difference_as_percent_of_the_mean_size": 17.7, "mean_absolute_difference_in_changes_between_members_as_percent_of_their_mean_size": 9.4}, "HSE06-D3 against r²SCAN+rVV10": {"on_each_member's_sign": {"agree": 4, "disagree": 0}, "on_each_pair's_order": {"agree": 4, "disagree": 0, "too_close_to_tell": 2}, "mean_difference": -0.225, "mean_absolute_difference_as_percent_of_the_mean_size": 72.6, "mean_absolute_difference_in_changes_between_members_as_percent_of_their_mean_size": 65.6}, "ωB97M-V against r²SCAN+rVV10": {"on_each_member's_sign": {"agree": 4, "disagree": 0}, "on_each_pair's_order": {"agree": 4, "disagree": 0, "too_close_to_tell": 2}, "mean_difference": -0.0825, "mean_absolute_difference_as_percent_of_the_mean_size": 26.6, "mean_absolute_difference_in_changes_between_members_as_percent_of_their_mean_size": 26.6}}}]}